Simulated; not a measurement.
{"material": "Im-3m Ta(100) on P2₁/c Ag₂SiS₃(001)", "family": "metals on semiconductors and insulators", "design": {"substrate": "Ag2SiS3", "film": "Ta", "fit": 1}, "method": "One abrupt interface between two stoichiometric slabs in vacuum, at 0 K, with the film strained to the substrate. Indices are on the axes of each space group's standard setting. Each crystal was relaxed beforehand in r²SCAN+rVV10 in VASP. The learned potential PET-MAD ranked its faces and endings, and with D3 chose the arrangement, and but for magnetic metals and some other magnets set the film's thinning and inner displacements and each slab's far face, which DFT holds as they are. r²SCAN+rVV10 in our DFT code (PAW, 480 eV, dipole correction) relaxed up to 6 Å on each side of the interface, and the same atoms of each slab alone, for up to three pairs of endings. The values are those of the pair with the highest work of separation less the cost of its two cuts, which is the potential's less what the bare slabs gain in DFT. Band edges are those of the unstrained bulk crystals in HSE06, plus any spin–orbit shift from r²SCAN in VASP, lined up by the atoms' potentials in each slab's middle, and followed to the interface along any field there.", "check_against_measurements": {"summary": "The barriers were compared with published measurements on 249 pairs, whatever face was measured and with a pair's two barriers related by its measured gap, and were 0.45 eV off for electrons and 0.53 for holes (root mean square), with the largest misses on wide gaps. Their differences between two substrates under one metal beat predicting none, though for electrons only narrowly without the gaps of over 5 eV, but those between two metals on one substrate didn't: they were 0.44 eV off against 0.38, though 70% of those measured at 0.2 eV or more had the right sign. The works were compared with those of 62 pairs, mostly from liquid drops on ceramics or glass and then raised by 28% (the median by which the solid metals' calculated surface energies exceed their liquids' measured surface tensions), and were 0.76 J/m² too high on average, most of all on nitrides, SiC and diamond, and their differences were worse than predicting none (1.04 against 0.54 J/m²). The dipole is unchecked. Where two metals' barriers were calculated to differ by 0.65 eV or more, the measured difference was typically a third of that, so a ranking of metals is the calculation's, and may not hold in real contacts. The 25 electron barriers that were calculated at 0.6 eV or less, with 1.5 eV or more for holes, were 0.5 eV too low on average. About a fifth of the library was added after this comparison: most of its magnets, ordered alloys and semimetals, every crystal of over 24 atoms, and those with Pr, Nd or a noble gas. Eleven electron barriers with those metals, seven of them Cr's, were then 0.77 eV off, or 0.43 without Cr on BN, which was 2.2 eV too low. Three more were stopped unfinished.", "properties": {"electron barrier": {"bar": "missed, with an error in a change of substrate of 0.63 eV, against a bar of 0.40 and 1.31 for predicting no change", "least_change_taken_as_resolved": "0.65 eV"}, "hole barrier": {"bar": "missed, with an error in a change of substrate of 0.80 eV, against a bar of 0.40 and 1.71 for predicting no change", "least_change_taken_as_resolved": "0.8 eV"}}, "failed": {"a barrier's change between two metals on one substrate": "an error of 0.44 eV, against a bar of 0.40 and 0.38 for predicting no change", "work of separation": "an error in a change of 1.04 J/m², against a bar of 0.45 and 0.54 for predicting no change"}}, "known_limit": "Against measurements of liquid metals on crystals with a gap, this method's works of separation did worse than predicting no change. They are those of ideal, clean faces, and can be many times the measured ones, above all on diamond, SiC and nitrides.", "warnings": ["Nothing tests how far the two crystals would react in time, or whether this interface could be grown. Other faces, endings or oxygen contents can give very different values."], "caution": "Some of these results are doubtful; see the notes after them.", "substrate": {"formula": "Ag2SiS3", "space_group": "P2_1/c", "lattice_lengths_A": [6.587, 6.612, 13.043], "face": "(001)", "cells_in_the_ending": 1, "outer_planes_before_relaxing": "Ag, S₂ at 1.1 Å, Ag at 1.6 Å, Si₂S at 2.8 Å (the cut goes through a plane of Ag₂, and leaves it partly filled, with Ag)", "on_the_relaxed_bare_face": "each element's outermost atom lies at a depth of 0.0 Å for Ag, 0.2 Å for S and 2.0 Å for Si", "hse06_gap_eV": 2.51, "r2scan_rvv10_gap_without_spin_orbit_coupling_eV": 1.82, "spin_orbit_coupling_included": true, "bare_ionisation_energy_eV": 6.14, "bare_electron_affinity_eV": 3.63}, "film": {"formula": "Ta", "space_group": "Im-3m", "lattice_lengths_A": [3.294, 3.294, 3.294], "face": "(100)", "cells_in_the_ending": 1, "outer_planes_before_relaxing": "Ta, Ta at 1.6 Å", "note": "The lattice lengths are the unstrained crystal's, and the bare levels the strained film's.", "bare_work_function_eV": 3.94}, "fit": "4 cells of Ta(100) on 1 of Ag₂SiS₃(001), with [010] along [100], in 43.6 Å² and 76 atoms; the film is strained by +0.4% and +0.0% in the plane and −0.1% along its normal", "values": {"electron_barrier_eV": 1.04, "hole_barrier_eV": 1.46, "work_of_separation_J_per_m2": 2.65, "shortest_distance_across_A": 2.46, "interface_dipole_eV": -0.74}, "standard_errors": {"work_of_separation_J_per_m2": 0.01, "electron_barrier_eV": 0.03, "hole_barrier_eV": 0.03, "interface_dipole_eV": 0.04}, "definitions": {"electron_barrier_eV": "The substrate's conduction edge less the Fermi level.", "hole_barrier_eV": "The Fermi level less the substrate's valence edge.", "work_of_separation_J_per_m2": "The energy to part the interface into two relaxed slabs, with the film still strained.", "shortest_distance_across_A": "The shortest distance between an atom of the substrate and one of the film.", "interface_dipole_eV": "How far joining raises the film's levels against the substrate's, from where a common vacuum level puts them.", "standard_errors": "Rough allowances for tied endings, a field in a slab, charge in r²SCAN's bands or a semimetal's gap on the k-mesh. They aren't statistical, and leave out the method's own error."}, "search": ["the learned potential PET-MAD, with D3's dispersion, relaxed 32 placings of 2 pairs of endings, and has a work of separation of 2.72 J/m² for this one", "Ag₂SiS₃ ends, before relaxing and in one cell of its face, in Ag, S₂ at 1.1 Å, Ag at 1.6 Å, Si₂S at 2.8 Å (the cut goes through a plane of Ag₂, and leaves it partly filled, with Ag)"], "other_endings": ["in the same DFT with Ag₂SiS₃ ending in Ag, S₂ at 1.2 Å, Ag at 1.7 Å, Si₂S at 2.8 Å (the cut goes through a plane of Ag₂, and leaves it partly filled, with Ag), which ranks 0.01 J/m² behind: electron barrier 0.97 eV, hole barrier 1.53 eV, dipole −0.65 eV and work of separation 2.64 J/m², with a bare ionisation energy of 6.12 eV for Ag₂SiS₃ and Ta–S nearest across (its joined cell's furthest atom, of S, moved 2.61 Å; less sure, for a rearranged joined cell and the start of a reaction or of mixing)", "another pair of endings ties with the first, in this ranking or in the potential's alone, so its values could have come first"], "bonding": "shortest distance across 2.46 Å (Ta–S, the film's atom first); contacts within 1.17 times their covalent radii and 0.7 Å of both atoms' shortest: Ta–S 13.8 per nm² at 2.46–2.61 Å, Ta–Ag 23.0 per nm² at 2.73–3.26 Å", "structure": {"cell_A": [[6.587, 0.0, 0.0], [0.0, 6.612, 0.0], [0.0, 0.0, 46.08]], "symbols": "Ag S S Ag S Si Si S Ag S S Ag Ag S S Ag S Si Si S Ag S S Ag Ag S S Ag S Si Si S Ag S S Ag Ag S S Ag S Si Si S Ag S S Ag Ta Ta Ta Ta Ta Ta Ta Ta Ta Ta Ta Ta Ta Ta Ta Ta Ta Ta Ta Ta Ta Ta Ta Ta Ta Ta Ta Ta", "substrate_atoms": 48, "positions_from_the_learned_potential_A": [[4.3, 3.22, 6.69], [6.16, 1.69, 6.85], [2.57, 4.85, 6.82], [0.42, 3.92, 7.69], [3.1, 1.19, 8.48], [5.28, 1.07, 8.65], [3.23, 5.64, 8.64], [5.39, 5.54, 8.92], [1.72, 2.58, 10.06], [5.9, 2.01, 10.42], [2.27, 5.0, 10.4], [4.2, 3.53, 11.56], [0.81, 0.22, 11.59], [2.74, 1.68, 12.68], [5.68, 5.32, 12.74], [3.27, 5.88, 13.22], [6.18, 2.18, 14.18], [1.76, 2.28, 14.44], [6.29, 4.33, 14.47], [1.87, 4.44, 14.73], [4.78, 0.73, 15.69], [2.37, 1.29, 16.17], [5.31, 4.94, 16.22], [0.66, 6.39, 17.32], [3.86, 3.08, 17.35], [5.79, 1.63, 18.45], [2.14, 4.6, 18.5], [6.32, 4.04, 18.98], [2.65, 1.13, 19.94], [4.81, 1.03, 20.2], [2.76, 5.59, 20.24], [4.92, 5.48, 20.5], [1.24, 2.57, 21.46], [5.42, 2.01, 21.94], [1.77, 4.98, 21.99], [3.71, 3.53, 23.09], [0.32, 0.22, 23.12], [2.24, 1.63, 24.05], [5.4, 5.2, 24.4], [3.03, 5.88, 24.69], [5.74, 2.22, 26.09], [1.27, 2.2, 25.79], [5.96, 4.42, 26.28], [1.69, 4.24, 26.3], [4.09, 5.94, 27.97], [2.04, 0.77, 27.17], [3.83, 2.78, 28.81], [0.27, 6.0, 28.21], [5.45, 4.39, 39.39], [0.51, 2.74, 37.96], [5.46, 4.39, 36.29], [0.52, 2.74, 34.62], [5.47, 4.42, 32.98], [0.53, 2.73, 31.29], [5.46, 4.32, 29.83], [2.16, 4.39, 39.39], [3.81, 2.74, 37.96], [2.16, 4.39, 36.29], [3.81, 2.74, 34.62], [2.16, 4.41, 32.97], [3.79, 2.74, 31.43], [2.14, 4.31, 29.77], [5.45, 1.09, 39.39], [0.51, 6.04, 37.96], [5.46, 1.09, 36.29], [0.52, 6.05, 34.62], [5.46, 1.07, 32.98], [0.53, 6.05, 31.31], [5.42, 1.19, 29.86], [2.16, 1.09, 39.39], [3.81, 6.04, 37.96], [2.16, 1.09, 36.29], [3.81, 6.05, 34.62], [2.15, 1.06, 32.99], [3.8, 6.04, 31.23], [2.16, 1.1, 29.67]], "relaxed_positions_A": [[4.3, 3.22, 6.69], [6.16, 1.69, 6.85], [2.57, 4.85, 6.82], [0.42, 3.92, 7.69], [3.1, 1.19, 8.48], [5.28, 1.07, 8.65], [3.23, 5.64, 8.64], [5.39, 5.54, 8.92], [1.72, 2.58, 10.06], [5.9, 2.01, 10.42], [2.27, 5.0, 10.4], [4.2, 3.53, 11.56], [0.81, 0.22, 11.59], [2.74, 1.68, 12.68], [5.68, 5.32, 12.74], [3.27, 5.88, 13.22], [6.18, 2.18, 14.18], [1.76, 2.28, 14.44], [6.29, 4.33, 14.47], [1.87, 4.44, 14.73], [4.78, 0.73, 15.69], [2.37, 1.29, 16.17], [5.31, 4.94, 16.22], [0.66, 6.39, 17.32], [3.86, 3.08, 17.35], [5.79, 1.63, 18.45], [2.14, 4.6, 18.5], [6.32, 4.04, 18.98], [2.65, 1.13, 19.94], [4.81, 1.03, 20.2], [2.76, 5.59, 20.24], [4.92, 5.48, 20.5], [1.24, 2.57, 21.46], [5.42, 2.01, 21.94], [1.77, 4.98, 21.99], [3.71, 3.53, 23.09], [0.32, 0.22, 23.12], [2.2, 1.66, 24.04], [5.36, 5.25, 24.34], [2.98, 5.91, 24.7], [5.69, 2.3, 26.04], [1.22, 2.22, 25.8], [5.93, 4.5, 26.24], [1.66, 4.26, 26.27], [4.04, 5.9, 28.05], [2.0, 0.78, 27.17], [3.86, 2.74, 28.86], [0.29, 5.9, 28.19], [5.46, 4.37, 39.44], [0.52, 2.71, 38.0], [5.47, 4.37, 36.34], [0.53, 2.72, 34.66], [5.47, 4.39, 33.02], [0.55, 2.7, 31.37], [5.47, 4.28, 29.88], [2.17, 4.37, 39.44], [3.82, 2.71, 38.0], [2.17, 4.37, 36.34], [3.82, 2.72, 34.66], [2.17, 4.39, 33.0], [3.81, 2.71, 31.46], [2.17, 4.28, 29.81], [5.46, 1.06, 39.44], [0.52, 6.02, 38.0], [5.47, 1.06, 36.34], [0.53, 6.02, 34.66], [5.47, 1.04, 33.0], [0.54, 6.02, 31.32], [5.47, 1.14, 29.87], [2.17, 1.06, 39.44], [3.82, 6.02, 38.0], [2.17, 1.06, 36.34], [3.82, 6.02, 34.66], [2.18, 1.04, 33.01], [3.81, 6.03, 31.3], [2.17, 1.1, 29.68]], "largest_force_eV_per_A": 0.057}, "notes_on_the_results": {"warnings": ["Ag₂SiS₃'s bare levels, and so the dipole, are those of its partly filled plane, and may be far from a real surface's. So may the line-up, where the crystals hardly bond.", "The joined cell has rearranged, moving an atom of S in Ag₂SiS₃ by 2.6 Å, and another search could end elsewhere.", "The crystals have begun to react or mix, and the values include that. These atoms have lost at least half of their shortest bonds to their own crystal, and are bonded to the other: 1 S of Ag₂SiS₃ (from Si to Ta)."]}, "run_times": ["structure search with the learned potential PET-MAD and D3 (76 atoms): 290 s on 16 vCPUs (AMD EPYC).", "r²SCAN+rVV10 potentials and edges of a bulk crystal in our DFT code (24 atoms): 13 s on 16 vCPUs (AMD EPYC).", "HSE06 band edges of a bulk crystal in our DFT code (24 atoms): 30 s on 60 vCPUs (AMD EPYC).", "r²SCAN+rVV10 relaxation of a slab in our DFT code, 5 runs (28 to 76 atoms): 22 to 363 s each on 16 vCPUs (AMD EPYC, Intel Xeon).", "r²SCAN+rVV10 single point of a slab in our DFT code, 5 runs (28 to 76 atoms): 14 to 252 s each on 16 vCPUs (AMD EPYC, Intel Xeon)."]}